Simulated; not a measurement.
{"series": "Ordered monolayers: O–H* + R–Si(OH)₃ → O–Si(OH)₂R* + H₂O; hydroxylated α-Al₂O₃(0001), with 15.3 bridging OH per nm²; 5.11 molecules per nm²", "what_changes": "the tail", "about": "These values are gathered from the members' own records, and the series may have further members that aren't given here. A pair of members is compared in the methods that have both. The methods disagree on it if two put it in opposite orders, each by more than any stated margin, and it's otherwise too close to tell if one is within that margin. Signs are counted likewise. A percentage is null where the mean size is within the margin. Agreement between methods doesn't show that they're right.", "quantities": [{"quantity": "the energy of the equation, per molecule, in eV", "methods_and_checks": ["Plane-wave PAW DFT in VASP 6.6.1, at 0 K with no vibrations. rev-vdW-DF2 relaxed the structures, and r²SCAN+rVV10, optB88-vdW and BEEF-vdW are single points on those. These calculations missed our marks against measured monolayers, as their changes of work function are off by 69 to 87%, mostly too negative, and their energies are unchecked. A second, harder search of 55 random layers found a packing over 0.1 eV lower for 3 of them, by up to 0.3 eV (16%). It moved their changes of work function, which depend strongly on the packing, by about 0.14 eV (12%) on average, and by up to 1.6 eV."], "members": [{"member": "R = ethyl", "note": "This layer is overcrowded: in rev-vdW-DF2 that of 3.41 per nm², at -0.68 eV a molecule, is lower even per area.", "rev-vdW-DF2": -0.09, "r²SCAN+rVV10": -0.15, "optB88-vdW": -0.24, "BEEF-vdW": 0.51}, {"member": "R = butyl", "note": "This layer is overcrowded: in rev-vdW-DF2 that of 3.41 per nm², at -0.75 eV a molecule, is lower even per area.", "rev-vdW-DF2": -0.26, "r²SCAN+rVV10": -0.31, "optB88-vdW": -0.48, "BEEF-vdW": 0.35}, {"member": "R = phenyl", "note": "This layer is overcrowded: in rev-vdW-DF2 that of 3.41 per nm², at -0.48 eV a molecule, is lower even per area.", "rev-vdW-DF2": 0.31, "r²SCAN+rVV10": 0.28, "optB88-vdW": 0.08, "BEEF-vdW": 1.04}, {"member": "R = octyl", "note": "This layer is overcrowded: in rev-vdW-DF2 that of 3.41 per nm², at -1.01 eV a molecule, is lower even per area.", "rev-vdW-DF2": -0.57, "r²SCAN+rVV10": -0.61, "optB88-vdW": -0.92, "BEEF-vdW": 0.02}, {"member": "R = 11-aminoundecyl", "rev-vdW-DF2": -0.89, "r²SCAN+rVV10": -0.92, "optB88-vdW": -1.36, "BEEF-vdW": -0.31}, {"member": "R = 11-hydroxyundecyl", "rev-vdW-DF2": -0.87, "r²SCAN+rVV10": -0.88, "optB88-vdW": -1.33, "BEEF-vdW": -0.24}, {"member": "R = undec-10-enyl", "rev-vdW-DF2": -0.78, "r²SCAN+rVV10": -0.81, "optB88-vdW": -1.22, "BEEF-vdW": -0.2}, {"member": "R = undecyl", "note": "This layer is overcrowded: in rev-vdW-DF2 that of 3.41 per nm², at -1.28 eV a molecule, is lower even per area.", "rev-vdW-DF2": -0.8, "r²SCAN+rVV10": -0.82, "optB88-vdW": -1.25, "BEEF-vdW": -0.19}, {"member": "R = biphenyl-4-yl", "note": "This layer is overcrowded: in rev-vdW-DF2 that of 3.41 per nm², at -0.78 eV a molecule, is lower even per area.", "rev-vdW-DF2": 0.28, "r²SCAN+rVV10": 0.22, "optB88-vdW": -0.09, "BEEF-vdW": 1.23}, {"member": "R = dodecyl", "note": "This layer is overcrowded: in rev-vdW-DF2 that of 3.41 per nm², at -1.33 eV a molecule, is lower even per area.", "rev-vdW-DF2": -0.88, "r²SCAN+rVV10": -0.92, "optB88-vdW": -1.36, "BEEF-vdW": -0.3}, {"member": "R = octadecyl", "rev-vdW-DF2": -1.3, "r²SCAN+rVV10": -1.35, "optB88-vdW": -2.02, "BEEF-vdW": -0.31}], "agreement": {"margin": 0.1, "all methods": {"on_each_member's_sign": {"agree": 6, "disagree": 2, "too_close_to_tell": 3}, "on_each_pair's_order": {"agree": 42, "disagree": 1, "too_close_to_tell": 12}}, "r²SCAN+rVV10 against rev-vdW-DF2": {"on_each_member's_sign": {"agree": 10, "disagree": 0, "too_close_to_tell": 1}, "on_each_pair's_order": {"agree": 45, "disagree": 0, "too_close_to_tell": 10}, "mean_difference": -0.0382, "mean_absolute_difference_as_percent_of_the_mean_size": 6.0, "mean_absolute_difference_in_changes_between_members_as_percent_of_their_mean_size": 3.1}, "optB88-vdW against rev-vdW-DF2": {"on_each_member's_sign": {"agree": 8, "disagree": 0, "too_close_to_tell": 3}, "on_each_pair's_order": {"agree": 45, "disagree": 0, "too_close_to_tell": 10}, "mean_difference": -0.395, "mean_absolute_difference_as_percent_of_the_mean_size": 61.7, "mean_absolute_difference_in_changes_between_members_as_percent_of_their_mean_size": 29.7}, "BEEF-vdW against rev-vdW-DF2": {"on_each_member's_sign": {"agree": 8, "disagree": 1, "too_close_to_tell": 2}, "on_each_pair's_order": {"agree": 42, "disagree": 0, "too_close_to_tell": 13}, "mean_difference": 0.677, "mean_absolute_difference_as_percent_of_the_mean_size": 106.0, "mean_absolute_difference_in_changes_between_members_as_percent_of_their_mean_size": 24.6}}}, {"quantity": "the change of work function, in eV", "methods_and_checks": ["Plane-wave PAW DFT in VASP 6.6.1, at 0 K with no vibrations. rev-vdW-DF2 relaxed the structures, and r²SCAN+rVV10, optB88-vdW and BEEF-vdW are single points on those. These calculations missed our marks against measured monolayers, as their changes of work function are off by 69 to 87%, mostly too negative, and their energies are unchecked. A second, harder search of 55 random layers found a packing over 0.1 eV lower for 3 of them, by up to 0.3 eV (16%). It moved their changes of work function, which depend strongly on the packing, by about 0.14 eV (12%) on average, and by up to 1.6 eV."], "members": [{"member": "R = ethyl", "note": "This layer is overcrowded: in rev-vdW-DF2 that of 3.41 per nm², at -0.68 eV a molecule, is lower even per area.", "rev-vdW-DF2": 0.98, "r²SCAN+rVV10": 1.06, "optB88-vdW": 0.99, "BEEF-vdW": 1.01}, {"member": "R = butyl", "note": "This layer is overcrowded: in rev-vdW-DF2 that of 3.41 per nm², at -0.75 eV a molecule, is lower even per area.", "rev-vdW-DF2": 0.94, "r²SCAN+rVV10": 1.02, "optB88-vdW": 0.95, "BEEF-vdW": 0.98}, {"member": "R = phenyl", "note": "This layer is overcrowded: in rev-vdW-DF2 that of 3.41 per nm², at -0.48 eV a molecule, is lower even per area.", "rev-vdW-DF2": 1.14, "r²SCAN+rVV10": 1.22, "optB88-vdW": 1.15, "BEEF-vdW": 1.17}, {"member": "R = octyl", "note": "This layer is overcrowded: in rev-vdW-DF2 that of 3.41 per nm², at -1.01 eV a molecule, is lower even per area.", "rev-vdW-DF2": 0.98, "r²SCAN+rVV10": 1.05, "optB88-vdW": 0.98, "BEEF-vdW": 1.01}, {"member": "R = 11-aminoundecyl", "rev-vdW-DF2": 0.74, "r²SCAN+rVV10": 0.8, "optB88-vdW": 0.75, "BEEF-vdW": 0.79}, {"member": "R = 11-hydroxyundecyl", "rev-vdW-DF2": 1.72, "r²SCAN+rVV10": 1.78, "optB88-vdW": 1.74, "BEEF-vdW": 1.76}, {"member": "R = undec-10-enyl", "rev-vdW-DF2": 1.41, "r²SCAN+rVV10": 1.51, "optB88-vdW": 1.41, "BEEF-vdW": 1.44}, {"member": "R = undecyl", "note": "This layer is overcrowded: in rev-vdW-DF2 that of 3.41 per nm², at -1.28 eV a molecule, is lower even per area.", "rev-vdW-DF2": 0.94, "r²SCAN+rVV10": 1.02, "optB88-vdW": 0.95, "BEEF-vdW": 0.97}, {"member": "R = biphenyl-4-yl", "note": "This layer is overcrowded: in rev-vdW-DF2 that of 3.41 per nm², at -0.78 eV a molecule, is lower even per area.", "rev-vdW-DF2": 1.01, "r²SCAN+rVV10": 1.08, "optB88-vdW": 1.02, "BEEF-vdW": 1.04}, {"member": "R = dodecyl", "note": "This layer is overcrowded: in rev-vdW-DF2 that of 3.41 per nm², at -1.33 eV a molecule, is lower even per area.", "rev-vdW-DF2": 0.99, "r²SCAN+rVV10": 1.07, "optB88-vdW": 1.0, "BEEF-vdW": 1.02}, {"member": "R = octadecyl", "rev-vdW-DF2": 0.96, "r²SCAN+rVV10": 1.03, "optB88-vdW": 0.96, "BEEF-vdW": 0.99}], "agreement": {"margin": 0.3, "all methods": {"on_each_member's_sign": {"agree": 11, "disagree": 0}, "on_each_pair's_order": {"agree": 18, "disagree": 0, "too_close_to_tell": 37}}, "r²SCAN+rVV10 against rev-vdW-DF2": {"on_each_member's_sign": {"agree": 11, "disagree": 0}, "on_each_pair's_order": {"agree": 18, "disagree": 0, "too_close_to_tell": 37}, "mean_difference": 0.0755, "mean_absolute_difference_as_percent_of_the_mean_size": 7.0, "mean_absolute_difference_in_changes_between_members_as_percent_of_their_mean_size": null}, "optB88-vdW against rev-vdW-DF2": {"on_each_member's_sign": {"agree": 11, "disagree": 0}, "on_each_pair's_order": {"agree": 19, "disagree": 0, "too_close_to_tell": 36}, "mean_difference": 0.00818, "mean_absolute_difference_as_percent_of_the_mean_size": 0.8, "mean_absolute_difference_in_changes_between_members_as_percent_of_their_mean_size": null}, "BEEF-vdW against rev-vdW-DF2": {"on_each_member's_sign": {"agree": 11, "disagree": 0}, "on_each_pair's_order": {"agree": 19, "disagree": 0, "too_close_to_tell": 36}, "mean_difference": 0.0336, "mean_absolute_difference_as_percent_of_the_mean_size": 3.1, "mean_absolute_difference_in_changes_between_members_as_percent_of_their_mean_size": null}}}]}